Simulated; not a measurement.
{"material": "Fm-3m Ir(111) on Imma MgB₇(011)", "family": "metals on semiconductors and insulators", "design": {"substrate": "MgB7", "film": "Ir", "fit": 1}, "method": "One abrupt interface between two stoichiometric slabs in vacuum, at 0 K, with the film strained to the substrate. Indices are on the axes of each space group's standard setting. Each crystal was relaxed beforehand in r²SCAN+rVV10 in VASP. The learned potential PET-MAD ranked its faces and endings, and with D3 chose the arrangement, and but for magnetic metals and some other magnets set the film's thinning and inner displacements and each slab's far face, which DFT holds as they are. r²SCAN+rVV10 in our DFT code (PAW, 480 eV, dipole correction) relaxed up to 6 Å on each side of the interface, and the same atoms of each slab alone, for up to three pairs of endings. The values are those of the pair with the highest work of separation less the cost of its two cuts, which is the potential's less what the bare slabs gain in DFT. Band edges are those of the unstrained bulk crystals in HSE06, plus any spin–orbit shift from r²SCAN in VASP, lined up by the atoms' potentials in each slab's middle, and followed to the interface along any field there.", "check_against_measurements": {"summary": "The barriers were compared with published measurements on 249 pairs, whatever face was measured and with a pair's two barriers related by its measured gap, and were 0.45 eV off for electrons and 0.53 for holes (root mean square), with the largest misses on wide gaps. Their differences between two substrates under one metal beat predicting none, though for electrons only narrowly without the gaps of over 5 eV, but those between two metals on one substrate didn't: they were 0.44 eV off against 0.38, though 70% of those measured at 0.2 eV or more had the right sign. The works were compared with those of 62 pairs, mostly from liquid drops on ceramics or glass and then raised by 28% (the median by which the solid metals' calculated surface energies exceed their liquids' measured surface tensions), and were 0.76 J/m² too high on average, most of all on nitrides, SiC and diamond, and their differences were worse than predicting none (1.04 against 0.54 J/m²). The dipole is unchecked. Where two metals' barriers were calculated to differ by 0.65 eV or more, the measured difference was typically a third of that, so a ranking of metals is the calculation's, and may not hold in real contacts. The 25 electron barriers that were calculated at 0.6 eV or less, with 1.5 eV or more for holes, were 0.5 eV too low on average. About a fifth of the library was added after this comparison: most of its magnets, ordered alloys and semimetals, every crystal of over 24 atoms, and those with Pr, Nd or a noble gas. Eleven electron barriers with those metals, seven of them Cr's, were then 0.77 eV off, or 0.43 without Cr on BN, which was 2.2 eV too low. Three more were stopped unfinished.", "properties": {"electron barrier": {"bar": "missed, with an error in a change of substrate of 0.63 eV, against a bar of 0.40 and 1.31 for predicting no change", "least_change_taken_as_resolved": "0.65 eV"}, "hole barrier": {"bar": "missed, with an error in a change of substrate of 0.80 eV, against a bar of 0.40 and 1.71 for predicting no change", "least_change_taken_as_resolved": "0.8 eV"}}, "failed": {"a barrier's change between two metals on one substrate": "an error of 0.44 eV, against a bar of 0.40 and 0.38 for predicting no change", "work of separation": "an error in a change of 1.04 J/m², against a bar of 0.45 and 0.54 for predicting no change"}}, "known_limit": "Against measurements of liquid metals on crystals with a gap, this method's works of separation did worse than predicting no change. They are those of ideal, clean faces, and can be many times the measured ones, above all on diamond, SiC and nitrides. Our DFT code often warns that a k-mesh, which is shifted off Γ, lacks the crystal's symmetry. For 107 bulk crystals with that warning, the HSE06 gaps were within 0.1 eV of VASP's. Its effect on the slabs is untested.", "warnings": ["Only those faces of MgB₇ that have small cells were tried, so it may have one of lower energy.", "Nothing tests how far the two crystals would react in time, or whether this interface could be grown. Other faces, endings or oxygen contents can give very different values."], "caution": "Some of these results are doubtful; see the notes after them.", "substrate": {"formula": "MgB7", "space_group": "Imma", "lattice_lengths_A": [5.954, 10.416, 8.092], "face": "(011)", "cells_in_the_ending": 1, "outer_planes_before_relaxing": "MgB₅, B₄ at 1.1 Å, B at 1.3 Å, B at 2.0 Å", "on_the_relaxed_bare_face": "each element's outermost atom lies at a depth of 0.0 Å for B and 0.2 Å for Mg", "hse06_gap_eV": 2.15, "r2scan_rvv10_gap_without_spin_orbit_coupling_eV": 1.67, "spin_orbit_coupling_included": false, "bare_ionisation_energy_eV": 5.92, "bare_electron_affinity_eV": 3.76}, "film": {"formula": "Ir", "space_group": "Fm-3m", "lattice_lengths_A": [3.833, 3.833, 3.833], "face": "(111)", "cells_in_the_ending": 1, "outer_planes_before_relaxing": "Ir, Ir at 2.2 Å", "note": "The lattice lengths are the unstrained crystal's, and the bare levels the strained film's.", "bare_work_function_eV": 5.6}, "fit": "12 cells of Ir(111) on 2 of MgB₇(011), with [2-31] along [1-11], in 78.5 Å² and 264 atoms; the film is strained by +2.8% and +0.1% in the plane and −0.6% along its normal", "values": {"electron_barrier_eV": 1.21, "hole_barrier_eV": 0.94, "work_of_separation_J_per_m2": 4.19, "shortest_distance_across_A": 2.04, "interface_dipole_eV": 0.62}, "standard_errors": {}, "definitions": {"electron_barrier_eV": "The substrate's conduction edge less the Fermi level.", "hole_barrier_eV": "The Fermi level less the substrate's valence edge.", "work_of_separation_J_per_m2": "The energy to part the interface into two relaxed slabs, with the film still strained.", "shortest_distance_across_A": "The shortest distance between an atom of the substrate and one of the film.", "interface_dipole_eV": "How far joining raises the film's levels against the substrate's, from where a common vacuum level puts them."}, "search": ["the learned potential PET-MAD, with D3's dispersion, relaxed 32 placings, and has a work of separation of 4.09 J/m² for this one", "MgB₇ ends, before relaxing and in one cell of its face, in MgB₅, B₄ at 1.1 Å, B at 1.3 Å, B at 2.0 Å"], "other_endings": [], "bonding": "shortest distance across 2.04 Å (Ir–B, the film's atom first); contacts within 1.17 times their covalent radii and 0.7 Å of both atoms' shortest: Ir–B 21.6 per nm² at 2.04–2.53 Å, Ir–Mg 7.6 per nm² at 2.58–3.05 Å", "structure": {"cell_A": [[-2.977, 6.595, 0.0], [-8.932, -6.595, 0.0], [0.0, 0.0, 44.8]], "symbols": "B B Mg B B B B B B B B B B B B Mg Mg B B B B B B B B B B B B Mg B B B B Mg B B B B B B B B B B B B Mg Mg B B B B B B B B B B B B Mg B B B B Mg B B B B B B B B B B B B Mg Mg B B B B B B B B B B B B Mg B B B B Mg B B B B B B B B B B B B Mg Mg B B B B B B B B B B B B Mg B B B B Mg B B B B B B B B B B B B Mg Mg B B B B B B B B B B B B Mg B B B B Mg B B B B B B B B B B B B Mg Mg B B B B B B B B B B B B Mg B B Ir Ir Ir Ir Ir Ir Ir Ir Ir Ir Ir Ir Ir Ir Ir Ir Ir Ir Ir Ir Ir Ir Ir Ir Ir Ir Ir Ir Ir Ir Ir Ir Ir Ir Ir Ir Ir Ir Ir Ir Ir Ir Ir Ir Ir Ir Ir Ir Ir Ir Ir Ir Ir Ir Ir Ir Ir Ir Ir Ir Ir Ir Ir Ir Ir Ir Ir Ir Ir Ir Ir Ir", "substrate_atoms": 192, "positions_from_the_learned_potential_A": [[-2.13, 2.18, 7.11], [-3.83, 2.18, 7.12], [-2.95, 4.42, 7.26], [-4.35, 0.4, 7.16], [-1.6, 0.41, 7.16], [-8.93, -0.61, 7.4], [-8.93, -6.31, 7.69], [-2.98, 1.0, 8.04], [-8.02, -3.61, 8.09], [-9.84, -3.61, 8.09], [-8.93, -2.07, 8.33], [-8.93, -4.88, 8.91], [-7.48, -2.5, 9.37], [-10.38, -2.5, 9.37], [-2.98, 4.87, 9.5], [-10.45, -0.09, 9.46], [-7.42, -0.09, 9.46], [-2.98, 1.47, 9.8], [-1.47, 2.37, 9.76], [-4.49, 2.37, 9.75], [-8.93, -1.79, 10.18], [-8.93, -4.62, 10.75], [-9.85, -3.07, 11.02], [-8.01, -3.07, 11.02], [-2.98, 5.56, 11.1], [-8.93, -0.21, 11.06], [-8.93, -5.96, 11.84], [-10.44, -0.43, 11.96], [-7.43, -0.43, 11.96], [-2.98, 1.88, 12.01], [-3.9, 4.41, 12.11], [-2.05, 4.41, 12.11], [-5.03, 0.48, 13.38], [-0.93, 0.48, 13.38], [-8.93, -3.58, 13.48], [-7.43, -1.27, 13.53], [-10.44, -1.27, 13.53], [-2.98, 4.25, 13.65], [-8.93, -1.45, 14.39], [-2.98, 5.94, 14.4], [-2.05, 1.35, 14.49], [-3.9, 1.35, 14.49], [-2.98, 2.88, 14.72], [-2.98, 0.07, 15.34], [-1.51, 2.5, 15.73], [-4.45, 2.5, 15.73], [-8.93, -3.23, 15.77], [-7.44, -1.67, 15.94], [-10.42, -1.67, 15.94], [-2.98, 6.49, 16.11], [-4.45, 0.77, 16.15], [-1.51, 0.77, 16.15], [-2.98, 3.19, 16.54], [-2.98, 0.38, 17.16], [-3.9, 1.92, 17.39], [-2.05, 1.92, 17.39], [-8.93, -2.68, 17.48], [-2.98, 4.71, 17.49], [-8.93, -0.99, 18.23], [-7.46, -2.06, 18.35], [-10.4, -2.06, 18.35], [-8.93, -6.35, 18.4], [-9.86, -3.82, 18.5], [-8.0, -3.82, 18.5], [-8.0, -1.15, 19.77], [-9.86, -1.15, 19.77], [-2.98, 1.38, 19.87], [-10.4, -2.9, 19.92], [-7.46, -2.9, 19.92], [-8.93, -3.97, 20.04], [-2.97, 3.49, 20.79], [-8.93, -2.3, 20.78], [-10.99, -0.27, 20.84], [-6.88, -0.26, 20.87], [-8.94, -5.33, 21.09], [-2.98, 5.06, 21.69], [-4.48, 0.89, 22.1], [-1.47, 0.89, 22.09], [-2.98, 1.75, 22.14], [-10.44, -3.25, 22.4], [-4.43, 3.34, 22.39], [-8.93, -1.68, 22.43], [-7.42, -0.82, 22.53], [-10.45, -0.85, 22.49], [-8.94, -5.04, 22.91], [-2.98, 5.35, 23.51], [-0.9, 0.29, 23.74], [-5.03, 0.31, 23.75], [-2.99, 2.25, 23.94], [-8.95, -3.57, 23.99], [-2.99, 3.96, 24.51], [-1.59, 2.94, 24.78], [-4.46, 2.92, 24.86], [-8.67, -1.15, 24.59], [-4.01, 1.13, 24.95], [-1.9, 1.15, 24.91], [-8.08, 2.18, 7.11], [-6.8, -4.42, 7.12], [-5.93, -2.18, 7.26], [-10.31, 0.4, 7.16], [-7.55, 0.41, 7.16], [-2.98, -0.61, 7.4], [-5.95, 0.29, 7.69], [-8.93, 1.0, 8.04], [-5.04, 2.99, 8.09], [-6.86, 2.99, 8.09], [-2.98, -2.07, 8.33], [-5.96, 1.72, 8.91], [-4.5, 4.09, 9.37], [-4.43, -2.5, 9.37], [-5.95, -1.73, 9.5], [-4.49, -0.09, 9.46], [-1.47, -0.09, 9.46], [-8.93, 1.47, 9.8], [-7.42, 2.37, 9.76], [-7.47, -4.23, 9.75], [-2.98, -1.79, 10.18], [-5.95, 1.98, 10.75], [-6.87, 3.52, 11.02], [-5.03, 3.52, 11.02], [-5.95, -1.04, 11.1], [-2.98, -0.21, 11.06], [-5.95, 0.64, 11.84], [-4.48, -0.43, 11.96], [-1.47, -0.43, 11.96], [-8.93, 1.88, 12.01], [-6.88, -2.19, 12.11], [-5.03, -2.19, 12.11], [-10.98, 0.48, 13.38], [-6.88, 0.48, 13.38], [-5.95, 3.01, 13.48], [-4.45, 5.32, 13.53], [-4.48, -1.27, 13.53], [-5.95, -2.34, 13.65], [-2.98, -1.45, 14.39], [-5.95, -0.66, 14.4], [-8.0, 1.35, 14.49], [-9.86, 1.35, 14.49], [-5.95, -3.72, 14.72], [-8.93, 0.07, 15.34], [-7.46, 2.5, 15.73], [-7.43, -4.1, 15.73], [-5.95, 3.37, 15.77], [-4.47, 4.93, 15.94], [-4.47, -1.67, 15.94], [-5.95, -0.11, 16.11], [-10.4, 0.77, 16.15], [-7.46, 0.77, 16.15], [-5.95, -3.41, 16.54], [-8.93, 0.38, 17.16], [-6.88, -4.68, 17.39], [-8.0, 1.92, 17.39], [-5.95, 3.92, 17.48], [-5.95, -1.89, 17.49], [-2.98, -0.99, 18.23], [-4.48, 4.53, 18.35], [-4.45, -2.06, 18.35], [-5.95, 0.25, 18.4], [-6.88, 2.78, 18.5], [-5.03, 2.78, 18.5], [-2.05, -1.15, 19.77], [-3.9, -1.15, 19.77], [-8.93, 1.38, 19.87], [-4.45, -2.9, 19.92], [-4.48, 3.69, 19.92], [-5.95, 2.62, 20.04], [-5.96, -3.1, 20.8], [-5.95, 4.31, 20.78], [-5.03, -0.27, 20.86], [-0.93, -0.26, 20.84], [-5.95, 1.27, 21.11], [-5.96, -1.54, 21.73], [-10.45, 0.89, 22.07], [-7.42, 0.91, 22.11], [-8.94, 1.78, 22.13], [-4.47, -3.27, 22.34], [-7.46, -3.27, 22.38], [-2.97, -1.74, 22.46], [-1.47, -0.84, 22.51], [-4.49, -0.85, 22.52], [-5.93, 1.59, 22.93], [-5.96, -1.22, 23.57], [-6.84, 0.34, 23.76], [-10.97, 0.28, 23.7], [-5.95, -4.28, 23.92], [-5.96, 3.17, 23.89], [-6.0, -2.6, 24.7], [-7.48, 2.95, 24.66], [-7.44, -3.74, 24.85], [-3.03, -1.07, 24.56], [-9.86, 1.09, 24.72], [-7.98, 1.19, 24.9], [-6.84, 1.63, 37.69], [-6.18, 3.08, 35.55], [-5.27, 1.79, 33.36], [-6.84, 1.58, 31.14], [-6.2, 3.0, 28.99], [-5.19, 1.8, 26.69], [-9.07, -0.02, 37.69], [-8.41, 1.44, 35.55], [-7.51, 0.14, 33.36], [-9.09, -0.05, 31.14], [-8.42, 1.4, 28.96], [-7.47, 0.14, 26.76], [-6.34, -3.87, 37.69], [-5.68, -2.41, 35.55], [-7.75, 2.89, 33.36], [-6.34, -3.89, 31.12], [-5.69, -2.45, 28.95], [-7.7, 2.87, 26.72], [-6.59, -1.12, 37.69], [-5.93, 0.34, 35.55], [-5.02, -0.96, 33.36], [-6.61, -1.16, 31.15], [-5.93, 0.32, 28.96], [-5.03, -1.0, 26.82], [-2.37, 4.93, 37.69], [-10.64, -0.21, 35.55], [-9.74, -1.51, 33.36], [-2.38, 4.88, 31.14], [-10.65, -0.21, 28.99], [-9.76, -1.51, 26.88], [-8.58, -5.52, 37.69], [-7.92, -4.06, 35.55], [-9.99, 1.24, 33.36], [-8.58, -5.53, 31.14], [-7.94, -4.06, 28.93], [-10.03, 1.22, 26.77], [-8.83, -2.77, 37.69], [-8.16, -1.31, 35.55], [-7.26, -2.61, 33.36], [-8.83, -2.8, 31.15], [-8.16, -1.37, 28.95], [-7.21, -2.58, 26.64], [-4.61, 3.28, 37.69], [-3.95, 4.73, 35.55], [-3.04, 3.44, 33.36], [-4.61, 3.25, 31.13], [-3.93, 4.7, 28.98], [-3.0, 3.59, 26.6], [-1.88, -0.57, 37.69], [-1.22, 0.89, 35.55], [-3.29, 6.19, 33.36], [-1.89, -0.59, 31.13], [-1.22, 0.88, 28.94], [-3.27, 6.19, 26.81], [-2.13, 2.18, 37.69], [-10.4, -2.96, 35.55], [-9.49, -4.26, 33.36], [-2.14, 2.14, 31.12], [-10.42, -3.03, 28.95], [-9.56, -4.34, 26.57], [-4.11, -2.22, 37.69], [-3.45, -0.76, 35.55], [-5.52, 4.54, 33.36], [-4.13, -2.27, 31.16], [-3.46, -0.82, 28.98], [-5.5, 4.48, 26.87], [-4.36, 0.53, 37.69], [-3.7, 1.98, 35.55], [-2.79, 0.69, 33.36], [-4.36, 0.48, 31.14], [-3.7, 1.96, 28.94], [-2.81, 0.58, 26.74]], "relaxed_positions_A": [[-2.13, 2.18, 7.11], [-3.83, 2.18, 7.12], [-2.95, 4.42, 7.26], [-4.35, 0.4, 7.16], [-1.6, 0.41, 7.16], [-8.93, -0.61, 7.4], [-8.93, -6.31, 7.69], [-2.98, 1.0, 8.04], [-8.02, -3.61, 8.09], [-9.84, -3.61, 8.09], [-8.93, -2.07, 8.33], [-8.93, -4.88, 8.91], [-7.48, -2.5, 9.37], [-10.38, -2.5, 9.37], [-2.98, 4.87, 9.5], [-10.45, -0.09, 9.46], [-7.42, -0.09, 9.46], [-2.98, 1.47, 9.8], [-1.47, 2.37, 9.76], [-4.49, 2.37, 9.75], [-8.93, -1.79, 10.18], [-8.93, -4.62, 10.75], [-9.85, -3.07, 11.02], [-8.01, -3.07, 11.02], [-2.98, 5.56, 11.1], [-8.93, -0.21, 11.06], [-8.93, -5.96, 11.84], [-10.44, -0.43, 11.96], [-7.43, -0.43, 11.96], [-2.98, 1.88, 12.01], [-3.9, 4.41, 12.11], [-2.05, 4.41, 12.11], [-5.03, 0.48, 13.38], [-0.93, 0.48, 13.38], [-8.93, -3.58, 13.48], [-7.43, -1.27, 13.53], [-10.44, -1.27, 13.53], [-2.98, 4.25, 13.65], [-8.93, -1.45, 14.39], [-2.98, 5.94, 14.4], [-2.05, 1.35, 14.49], [-3.9, 1.35, 14.49], [-2.98, 2.88, 14.72], [-2.98, 0.07, 15.34], [-1.51, 2.5, 15.73], [-4.45, 2.5, 15.73], [-8.93, -3.23, 15.77], [-7.44, -1.67, 15.94], [-10.42, -1.67, 15.94], [-2.98, 6.49, 16.11], [-4.45, 0.77, 16.15], [-1.51, 0.77, 16.15], [-2.98, 3.19, 16.54], [-2.98, 0.38, 17.16], [-3.9, 1.92, 17.39], [-2.05, 1.92, 17.39], [-8.93, -2.68, 17.48], [-2.98, 4.71, 17.49], [-8.93, -0.99, 18.23], [-7.46, -2.06, 18.35], [-10.4, -2.06, 18.35], [-8.93, -6.35, 18.4], [-9.86, -3.82, 18.5], [-8.0, -3.82, 18.5], [-8.0, -1.15, 19.77], [-9.86, -1.15, 19.77], [-2.98, 1.38, 19.87], [-10.4, -2.9, 19.92], [-7.46, -2.9, 19.92], [-8.93, -3.97, 20.04], [-2.97, 3.52, 20.79], [-8.93, -2.31, 20.77], [-10.99, -0.27, 20.84], [-6.88, -0.27, 20.88], [-8.94, -5.33, 21.1], [-2.97, 5.04, 21.7], [-4.48, 0.88, 22.12], [-1.47, 0.87, 22.12], [-2.97, 1.72, 22.2], [-10.43, -3.26, 22.45], [-4.41, 3.33, 22.4], [-8.93, -1.63, 22.37], [-7.4, -0.83, 22.55], [-10.45, -0.85, 22.49], [-8.94, -5.08, 22.94], [-2.97, 5.32, 23.51], [-0.88, 0.26, 23.77], [-5.03, 0.29, 23.77], [-3.0, 2.21, 23.98], [-8.95, -3.69, 24.1], [-3.01, 3.93, 24.53], [-1.62, 2.91, 24.85], [-4.47, 2.89, 24.91], [-8.67, -1.28, 24.59], [-4.09, 1.09, 25.01], [-1.84, 1.11, 24.97], [-8.08, 2.18, 7.11], [-6.8, -4.42, 7.12], [-5.93, -2.18, 7.26], [-10.31, 0.4, 7.16], [-7.55, 0.41, 7.16], [-2.98, -0.61, 7.4], [-5.95, 0.29, 7.69], [-8.93, 1.0, 8.04], [-5.04, 2.99, 8.09], [-6.86, 2.99, 8.09], [-2.98, -2.07, 8.33], [-5.96, 1.72, 8.91], [-4.5, 4.09, 9.37], [-4.43, -2.5, 9.37], [-5.95, -1.73, 9.5], [-4.49, -0.09, 9.46], [-1.47, -0.09, 9.46], [-8.93, 1.47, 9.8], [-7.42, 2.37, 9.76], [-7.47, -4.23, 9.75], [-2.98, -1.79, 10.18], [-5.95, 1.98, 10.75], [-6.87, 3.52, 11.02], [-5.03, 3.52, 11.02], [-5.95, -1.04, 11.1], [-2.98, -0.21, 11.06], [-5.95, 0.64, 11.84], [-4.48, -0.43, 11.96], [-1.47, -0.43, 11.96], [-8.93, 1.88, 12.01], [-6.88, -2.19, 12.11], [-5.03, -2.19, 12.11], [-10.98, 0.48, 13.38], [-6.88, 0.48, 13.38], [-5.95, 3.01, 13.48], [-4.45, 5.32, 13.53], [-4.48, -1.27, 13.53], [-5.95, -2.34, 13.65], [-2.98, -1.45, 14.39], [-5.95, -0.66, 14.4], [-8.0, 1.35, 14.49], [-9.86, 1.35, 14.49], [-5.95, -3.72, 14.72], [-8.93, 0.07, 15.34], [-7.46, 2.5, 15.73], [-7.43, -4.1, 15.73], [-5.95, 3.37, 15.77], [-4.47, 4.93, 15.94], [-4.47, -1.67, 15.94], [-5.95, -0.11, 16.11], [-10.4, 0.77, 16.15], [-7.46, 0.77, 16.15], [-5.95, -3.41, 16.54], [-8.93, 0.38, 17.16], [-6.88, -4.68, 17.39], [-8.0, 1.92, 17.39], [-5.95, 3.92, 17.48], [-5.95, -1.89, 17.49], [-2.98, -0.99, 18.23], [-4.48, 4.53, 18.35], [-4.45, -2.06, 18.35], [-5.95, 0.25, 18.4], [-6.88, 2.78, 18.5], [-5.03, 2.78, 18.5], [-2.05, -1.15, 19.77], [-3.9, -1.15, 19.77], [-8.93, 1.38, 19.87], [-4.45, -2.9, 19.92], [-4.48, 3.69, 19.92], [-5.95, 2.62, 20.04], [-5.97, -3.07, 20.8], [-5.95, 4.3, 20.78], [-5.03, -0.27, 20.88], [-0.93, -0.27, 20.85], [-5.94, 1.26, 21.11], [-5.95, -1.55, 21.75], [-10.44, 0.88, 22.09], [-7.41, 0.9, 22.13], [-8.94, 1.77, 22.18], [-4.47, -3.28, 22.34], [-7.47, -3.28, 22.44], [-2.97, -1.73, 22.45], [-1.46, -0.86, 22.51], [-4.49, -0.86, 22.53], [-5.92, 1.58, 22.94], [-5.95, -1.24, 23.6], [-6.83, 0.33, 23.79], [-10.96, 0.25, 23.72], [-5.95, -4.31, 23.94], [-5.96, 3.15, 23.92], [-5.98, -2.61, 24.8], [-7.46, 2.92, 24.68], [-7.44, -3.78, 24.95], [-3.03, -1.06, 24.54], [-9.86, 1.05, 24.78], [-7.96, 1.17, 24.95], [-6.84, 1.66, 37.69], [-6.18, 3.12, 35.55], [-5.27, 1.82, 33.37], [-6.85, 1.61, 31.17], [-6.22, 3.05, 29.02], [-5.21, 1.81, 26.76], [-9.07, 0.01, 37.69], [-8.41, 1.47, 35.55], [-7.51, 0.18, 33.37], [-9.1, -0.02, 31.17], [-8.42, 1.43, 28.97], [-7.49, 0.13, 26.77], [-6.34, -3.83, 37.69], [-5.68, -2.38, 35.55], [-7.75, 2.92, 33.37], [-6.35, -3.86, 31.15], [-5.69, -2.41, 28.98], [-7.73, 2.89, 26.72], [-6.59, -1.09, 37.69], [-5.93, 0.37, 35.55], [-5.02, -0.92, 33.37], [-6.61, -1.11, 31.17], [-5.93, 0.36, 28.97], [-5.03, -0.97, 26.85], [-2.37, 4.96, 37.69], [-10.64, -0.18, 35.55], [-9.74, -1.47, 33.37], [-2.39, 4.92, 31.16], [-10.65, -0.18, 29.02], [-9.78, -1.48, 26.91], [-8.58, -5.48, 37.69], [-7.92, -4.03, 35.55], [-9.99, 1.27, 33.37], [-8.59, -5.5, 31.17], [-7.94, -4.04, 28.98], [-10.05, 1.27, 26.8], [-8.83, -2.74, 37.69], [-8.16, -1.28, 35.55], [-7.26, -2.57, 33.37], [-8.83, -2.76, 31.18], [-8.18, -1.33, 28.97], [-7.23, -2.55, 26.7], [-4.61, 3.31, 37.69], [-3.95, 4.77, 35.55], [-3.04, 3.47, 33.37], [-4.61, 3.29, 31.16], [-3.93, 4.75, 28.99], [-3.03, 3.59, 26.63], [-1.88, -0.54, 37.69], [-1.22, 0.92, 35.55], [-3.29, 6.22, 33.37], [-1.89, -0.56, 31.15], [-1.22, 0.91, 28.97], [-3.27, 6.21, 26.84], [-2.13, 2.21, 37.69], [-10.4, -2.93, 35.55], [-9.49, -4.22, 33.37], [-2.14, 2.17, 31.15], [-10.42, -2.98, 28.98], [-9.56, -4.31, 26.63], [-4.11, -2.19, 37.69], [-3.45, -0.73, 35.55], [-5.52, 4.57, 33.37], [-4.14, -2.22, 31.18], [-3.46, -0.8, 29.0], [-5.54, 4.49, 26.89], [-4.36, 0.56, 37.69], [-3.7, 2.02, 35.55], [-2.79, 0.72, 33.37], [-4.37, 0.52, 31.16], [-3.7, 2.01, 28.97], [-2.83, 0.59, 26.75]], "largest_force_eV_per_A": 0.049}, "notes_on_the_results": {"warnings": ["Alone, the slab of MgB₇ has states deep in its gap, as a face that isn't fully reconstructed does. Its bare levels, the dipole and the work may therefore be far from a real surface's, and so may the line-up where the crystals hardly bond."]}, "run_times": ["structure search with the learned potential PET-MAD and D3 (264 atoms): 764 s on 16 vCPUs (AMD EPYC).", "r²SCAN+rVV10 potentials and edges of a bulk crystal in our DFT code (32 atoms): 11 s on 16 vCPUs (Intel Xeon).", "HSE06 band edges of a bulk crystal in our DFT code (32 atoms): 22 s on 16 vCPUs (Intel Xeon).", "r²SCAN+rVV10 relaxation of a slab in our DFT code, 3 runs (72 to 264 atoms): 116 to 1,580 s each on 16 vCPUs (AMD EPYC, Intel Xeon).", "r²SCAN+rVV10 single point of a slab in our DFT code (264 atoms): 442 s on 60 vCPUs (Intel Xeon).", "r²SCAN+rVV10 single point of a slab in our DFT code, 2 runs (72 to 192 atoms): 182 to 314 s each on 16 vCPUs (AMD EPYC, Intel Xeon)."]}